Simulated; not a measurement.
{"film": "amorphous InGaZnO₄ of low density (5.53 g/cm³)", "defect": "an oxygen vacancy", "series": "Oxygen vacancies in amorphous InGaZnO₄ of low density (5.53 g/cm³), from site to site", "method": "Plane-wave PAW DFT in our DFT code, at the one k-point (¼, ¼, ¼) and at the film's own fixed lattice. r²SCAN found the structures, with the middle of a smooth cutoff at 330 eV in the searches and then at 540 eV. HSE06, DD-PBE0 and HISS are single points at those structures, at 510 eV. DD-PBE0 has 1/ε∞ = 0.292 of exact exchange, by the film's calculated ε∞, and HISS is a double range-separated hybrid. An even number of electrons was relaxed without spin, and then tested for a lower magnetic state in r²SCAN, but in the hybrids only at saddles with a narrow gap. \"HSE06, relaxed\" is no single point, but has each structure converged again in HSE06. At each charge DFT relaxed starting structures about the site, and for a full shell that stayed there a learned potential proposed more. The lowest form at the site was taken, which needn't be the lowest in the cell. Where hops were searched, it then settled, step by step, into any lower minimum that it reaches with its electrons kept, either over less than 0.2 eV or, if that minimum is no hop away, by a way no higher than its lowest hop. Values are for the settled form unless they say otherwise. A vacancy lies at that O site of the perfect film which is left over when all O are matched to those by the least movement, so it can move while trapped electrons stay on some of the same metals. An ionised one often settles at another site, and its main level then includes that move. Annealing, which wasn't done, would let an ionised one find lower sites and the glass close up further about it, and so raise its levels. A hop moves an O or H by over 1.5 Å to another site, or changes what an H is bonded to. It keeps any trapped electrons at every minimum and saddle on its way, and in r²SCAN has a barrier back of at least 0.15 eV. Its barrier is r²SCAN's highest saddle over the start, with no zero-point energy or correction for images. Where it has several, those within 0.1 eV of that one were tested too, and some lower ones, as where its prefactor is large. Its rate adds the waiting time over any of them that lengthens the wait by a quarter or more in some method. An untested one may still be the slowest. A rate is along that one way, and counts no time in any minimum but the start. A hop's end may fall further. A single hop may be undone, so these aren't the activation energies of diffusion. Climbing-image nudged elastic bands (NEBs) ran towards the likeliest neighbouring minima. A saddle was sought at each hump, and any that converged was relaxed down both sides, until saddles, or NEBs with no hump, joined the two ends, or a few rounds had run. The lowest hops found are given, with each sort of end in turn. Rates are from harmonic transition-state theory with quantum modes and no thermal expansion, times Skodje and Truhlar's tunnelling factor for a parabolic barrier. A prefactor is one saddle's rate divided by exp(−barrier/kT), so it includes the zero-point energy, which the barrier leaves out. Every method's rate has r²SCAN's prefactor, in which any other mode within 15 cm⁻¹ of zero counts as 15. The modes are the whole cell's, at the lower cutoff. Structures and charges are r²SCAN's. In, Ga and Zn count as bonded to O within 2.65, 2.35 and 2.5 Å, and to H within 2.45, 2.2 and 2.25. A bond to O is broken or made if it passes that by 0.15 Å on both sides. Coordinates are in Å from the O, the vacant site, the H or the middle of two H.", "film's_making": "The film is modelled by 8 cubic, periodic and stoichiometric cells of 168 atoms, with no surface and no hydrogen of their own. A learned potential cooled each from a melt, at 10 K/ps from 1,900 to 700 K, in a swollen box that it then released, which left it less dense, with wider voids. r²SCAN relaxed the cells to zero pressure, though a cube keeps a shear stress of about 1 GPa, and aged them: it put a vacancy (neutral, and +2) or a proton at each O, or a hydride beside each metal atom, relaxed, undid that and relaxed again, and kept any form that was over 0.04 eV lower with no O–O or metal–metal bond. A wider search can still find lower ones. A sputtered or ALD film isn't made so, and its structure may differ.", "known_errors": "At 34 sites r²SCAN's search was repeated with twice the effort and another seed. Of their 50 lowest barriers, 37 stayed within 0.05 eV. The rest moved by a median of 24%, and three several-fold, mostly as the defect began in another form. At the full cutoff and with opposite finite differences, 12 hops' r²SCAN prefactors moved by 0.08 of a decade (root mean square; 20%), but the harmonic approximation itself wasn't tested. Converged again in cells eight times as large, in r²SCAN at the lower cutoff, 61 barriers moved by 0.10 eV (root mean square; 12% of their mean), and most where the defect rearranges the film widely. Nine more had saddles whose filled level lay over r²SCAN's conduction edge or within 0.3 eV of it, and at least four of those ionised. Even with their electrons kept at the defect, the nine fell by 25% on average (17% in HSE06 at those structures), and two by over 75%. At the same structures, 31 r²SCAN barriers differed in VASP by 0.05 eV (root mean square; 6%). Against the RPA at the same structures, 36 barriers of defects with H were on average 12% lower in r²SCAN, and 7 to 8% in HSE06 and DD-PBE0, while HISS's scattered by 12%. For 24 of bare vacancies, the root mean square difference was 5% in HSE06 and DD-PBE0, 10% in r²SCAN and 14% in HISS. ", "lab_check": "We found no measured barrier or rate that is known to be this defect's, so these values are unchecked. Models of films' anneals and transistors' drift that were built on like calculations have missed their tests against measurements.", "cell": {"atoms": "In24 Ga24 Zn24 O96", "side_Å": 13.19, "film's_density_g/cm³": 5.53}, "site": "cell 8, site 127 (In4), an O that was chosen at random, apart from its cell's others", "charges": [{"charge": "+2", "start": {"vacant_O_site_in_the_perfect_film,_which_isn't_the_chosen_one": {"its_metals_(and_how_many_O_each_has)": "Zn at 2.01 Å (4 O), In at 2.07 Å (4 O), In at 2.11 Å (5 O)", "Bader_charge_e": -1.25, "electron's_potential_energy_over_the_mean_at_O_eV": 0.38}}, "search": "25 relaxations at neighbouring places, 48 NEBs and 64 saddles", "hops": [{"hop": "the vacancy moves", "saddles_on_the_way": 2, "film's_change": {"furthest_move": "O by 1.94 Å", "move_over_0.5_Å": "1 O, 1 In and 2 Zn", "bonds_broken": "1 In–O and 1 Zn–O", "bonds_made": "1 In–O"}, "saddle": {"its_unstable_mode_moves_most": "O", "moving_O's_metals": "Zn at 1.84 Å (3 O), Zn at 1.88 Å (4 O), In at 2.03 Å (5 O)", "atoms_within_3.5_Å_of_the_moving_O_xyz": "O 0.00 0.00 0.00; Zn 0.14 -1.75 -0.57; Zn -1.74 0.68 -0.23; In 1.82 0.82 0.36; O 2.16 -1.54 -0.15; O -2.07 -0.65 -1.62; O -1.57 2.48 0.32; O 2.28 -0.11 2.11; O 1.35 2.72 0.99; Ga -0.35 3.05 1.66", "imaginary_wavenumber_cm⁻¹": 50}, "end": {"metals_about_the_emptied_site": "InZn2"}, "end_over_the_start_eV": {"r²SCAN": 0.07, "HSE06": 0.13, "DD-PBE0": 0.14, "HISS": 0.11, "HSE06, relaxed": 0.13}, "barrier_eV": {"r²SCAN": 0.33, "HSE06": 0.38, "DD-PBE0": 0.39, "HISS": 0.38, "HSE06, relaxed": 0.38}, "barrier's_range_across_methods": {"eV": 0.06, "percent_of_their_mean": 16}, "zero-point_change_eV": -0.02, "rates": {"100 °C": {"prefactor_THz": 9.4, "log10_of_the_rate_per_second": {"r²SCAN": 8.5, "HSE06": 7.9, "DD-PBE0": 7.7, "HISS": 7.9, "HSE06, relaxed": 7.8}, "range_in_decades": 0.8}, "250 °C": {"prefactor_THz": 9.4, "log10_of_the_rate_per_second": {"r²SCAN": 9.8, "HSE06": 9.3, "DD-PBE0": 9.2, "HISS": 9.4, "HSE06, relaxed": 9.3}, "range_in_decades": 0.6}, "400 °C": {"prefactor_THz": 9.4, "log10_of_the_rate_per_second": {"r²SCAN": 10.5, "HSE06": 10.1, "DD-PBE0": 10.0, "HISS": 10.2, "HSE06, relaxed": 10.1}, "range_in_decades": 0.4}}}, {"hop": "the vacancy moves", "saddles_on_the_way": 4, "film's_change": {"furthest_move": "O by 2.90 Å", "move_over_0.5_Å": "4 O, 2 In and 3 Zn", "bonds_broken": "4 In–O and 3 Zn–O", "bonds_made": "2 In–O and 2 Zn–O"}, "saddle": {"its_unstable_mode_moves_most": "O", "moving_O's_metals": "Zn at 1.80 Å (3 O), In at 2.01 Å (5 O)", "atoms_within_3.5_Å_of_the_moving_O_xyz": "O 0.00 0.00 0.00; Zn -1.03 1.47 0.11; In 0.92 -1.30 -1.24; Zn -2.63 -1.37 0.70; O 1.97 0.50 -2.31; O 2.57 -1.93 -0.04; O -0.98 2.82 1.45; In 2.54 2.00 -1.00; O -1.57 -2.65 1.41; O 0.15 -1.17 -3.26", "imaginary_wavenumber_cm⁻¹": 126}, "end": {"metals_about_the_emptied_site": "InZn2"}, "end_over_the_start_eV": {"r²SCAN": 0.65, "HSE06": 0.75, "DD-PBE0": 0.8, "HISS": 0.84, "HSE06, relaxed": 0.74}, "barrier_eV": {"r²SCAN": 1.04, "HSE06": 1.09, "DD-PBE0": 1.14, "HISS": 1.16, "HSE06, relaxed": 1.09}, "barrier's_range_across_methods": {"eV": 0.12, "percent_of_their_mean": 11}, "zero-point_change_eV": -0.04, "rates": {"100 °C": {"prefactor_THz": 150.0, "log10_of_the_rate_per_second": {"r²SCAN": 0.2, "HSE06": -0.5, "DD-PBE0": -1.2, "HISS": -1.5, "HSE06, relaxed": -0.5}, "range_in_decades": 1.7}, "250 °C": {"prefactor_THz": 150.0, "log10_of_the_rate_per_second": {"r²SCAN": 4.2, "HSE06": 3.7, "DD-PBE0": 3.2, "HISS": 3.0, "HSE06, relaxed": 3.7}, "range_in_decades": 1.2}, "400 °C": {"prefactor_THz": 150.0, "log10_of_the_rate_per_second": {"r²SCAN": 6.4, "HSE06": 6.0, "DD-PBE0": 5.6, "HISS": 5.5, "HSE06, relaxed": 6.0}, "range_in_decades": 0.9}}}, {"hop": "the vacancy moves", "saddles_on_the_way": 5, "at_the_highest": "a rearrangement on the way", "film's_change": {"furthest_move": "O by 1.79 Å", "move_over_0.5_Å": "3 O, 2 In and 1 Zn", "bonds_broken": "5 In–O", "bonds_made": "2 In–O and 1 Zn–O"}, "saddle": {"its_unstable_mode_moves_most": "O", "moving_O's_metals": "Ga at 1.88 Å (5 O), Zn at 1.98 Å (4 O), In at 2.60 Å (6 O)", "atoms_within_3.5_Å_of_the_moving_O_xyz": "O 0.00 0.00 0.00; Ga 1.41 -1.10 -0.59; Zn -0.87 0.44 1.72; In 1.57 2.06 0.24; O 2.63 0.28 0.38; O 0.74 1.46 2.16; In -1.37 -2.40 0.34; O 0.37 -2.72 -0.82; O 1.56 -0.55 -2.38; O -1.34 -1.53 2.26; O -2.89 -1.44 -0.74; In 2.25 -0.15 2.46", "imaginary_wavenumber_cm⁻¹": 124}, "end": {"metals_about_the_emptied_site": "In3Zn"}, "end_over_the_start_eV": {"r²SCAN": 0.66, "HSE06": 0.63, "DD-PBE0": 0.72, "HISS": 0.83, "HSE06, relaxed": 0.64}, "barrier_eV": {"r²SCAN": 1.08, "HSE06": 1.16, "DD-PBE0": 1.26, "HISS": 1.37, "HSE06, relaxed": 1.17}, "barrier's_range_across_methods": {"eV": 0.29, "percent_of_their_mean": 24}, "zero-point_change_eV": -0.07, "other_saddles_that_slow_it": [{"over_r²SCAN's_highest_eV": {"r²SCAN": -0.01, "HSE06": -0.06, "DD-PBE0": -0.05, "HISS": -0.01}, "imaginary_wavenumber_cm⁻¹": 84, "zero-point_change_eV": -0.07, "prefactor_THz": {"100 °C": 640.0, "250 °C": 520.0, "400 °C": 470.0}}], "rates": {"100 °C": {"prefactor_THz": 830.0, "log10_of_the_rate_per_second": {"r²SCAN": 0.0, "HSE06": -0.8, "DD-PBE0": -2.2, "HISS": -3.9, "HSE06, relaxed": -0.9}, "range_in_decades": 3.9}, "250 °C": {"prefactor_THz": 700.0, "log10_of_the_rate_per_second": {"r²SCAN": 4.1, "HSE06": 3.6, "DD-PBE0": 2.5, "HISS": 1.3, "HSE06, relaxed": 3.5}, "range_in_decades": 2.8}, "400 °C": {"prefactor_THz": 650.0, "log10_of_the_rate_per_second": {"r²SCAN": 6.4, "HSE06": 6.0, "DD-PBE0": 5.2, "HISS": 4.2, "HSE06, relaxed": 5.9}, "range_in_decades": 2.2}}, "notes": ["Its rates count the other saddle given too, while the barrier and the prefactor beside them are those of r²SCAN's highest alone. A height over it is from single points at both saddles, as the search left them, with spin tested only at a narrow gap. Relaxed HSE06 takes HSE06's."]}]}, {"charge": "0", "start": {"vacant_O_site_in_the_perfect_film": {"its_metals_(and_how_many_O_each_has)": "In at 2.13 Å (5 O), In at 2.16 Å (5 O), In at 2.22 Å (5 O), In at 2.34 Å (6 O)", "Bader_charge_e": -1.29, "electron's_potential_energy_over_the_mean_at_O_eV": -0.01}, "trapped_electrons": {"of_the_highest_filled_level": "In with 4 O has 17% (and gains 0.52 e), In with 4 O has 16% (and gains 0.52 e)", "closest_of_those_metals": "In–In at 2.76 Å, against 3.06 in the perfect film"}}, "search": "14 relaxations at neighbouring places, 10 NEBs and 11 saddles", "ionising": "It can give electrons to the conduction band. In r²SCAN the lowest such way found has its top 0.92 eV over the start. That is only an upper bound, and has no rate, since the band lies well over its true edge at this k-point.", "hops": [{"hop": "the vacancy moves", "saddles_on_the_way": 1, "film's_change": {"furthest_move": "O by 2.73 Å", "move_over_0.5_Å": "1 O", "bonds_broken": "1 Zn–O", "bonds_made": "2 In–O"}, "saddle": {"its_unstable_mode_moves_most": "O", "moving_O's_metals": "In at 2.03 Å (4 O), In at 2.08 Å (5 O), In at 2.43 Å (5 O)", "atoms_within_3.5_Å_of_the_moving_O_xyz": "O 0.00 0.00 0.00; In -0.85 0.91 -1.60; In -0.57 -0.22 1.98; In 2.19 -0.50 -0.92; O 1.03 1.48 -2.31; O 0.40 -2.08 2.08; In 2.52 1.19 1.26; O -1.41 1.71 2.15; O -1.33 -0.72 -2.81; O 1.07 0.94 2.87; O -0.67 -3.14 -0.53; O 1.43 -1.74 -2.36", "imaginary_wavenumber_cm⁻¹": 66}, "end": {"trapped_electrons": {"of_the_highest_filled_level": "In with 4 O has 16% (and gains 0.51 e), In with 5 O has 12% (and gains 0.34 e)", "closest_of_those_metals": "In–In at 3.20 Å, against 3.27 in the perfect film"}, "metals_about_the_emptied_site": "In3Zn"}, "end_over_the_start_eV": {"r²SCAN": -0.14, "HSE06": -0.01, "DD-PBE0": 0.04, "HISS": 0.11, "HSE06, relaxed": -0.02}, "barrier_eV": {"r²SCAN": 0.56, "HSE06": 0.68, "DD-PBE0": 0.76, "HISS": 0.88, "HSE06, relaxed": 0.73}, "barrier's_range_across_methods": {"eV": 0.31, "percent_of_their_mean": 43}, "zero-point_change_eV": -0.03, "rates": {"100 °C": {"prefactor_THz": 7.6, "log10_of_the_rate_per_second": {"HSE06": 3.7, "DD-PBE0": 2.7, "HISS": 1.1, "HSE06, relaxed": 3.0}, "range_in_decades": 2.6}, "250 °C": {"prefactor_THz": 7.1, "log10_of_the_rate_per_second": {"HSE06": 6.3, "DD-PBE0": 5.6, "HISS": 4.4, "HSE06, relaxed": 5.8}, "range_in_decades": 1.9}, "400 °C": {"prefactor_THz": 6.9, "log10_of_the_rate_per_second": {"HSE06": 7.7, "DD-PBE0": 7.2, "HISS": 6.3, "HSE06, relaxed": 7.4}, "range_in_decades": 1.4}}, "notes": ["At the saddle, in r²SCAN, the highest filled level lies over the conduction edge or within 0.3 eV of it, so in a larger cell the band may take its electrons.", "At the end, in r²SCAN, the highest filled level lies over the conduction edge or within 0.3 eV of it, so in a larger cell the band may take its electrons."]}]}], "note_on_the_runs": "A run of rough relaxations has up to four, with the time of all and the steps of the longest.", "run_times": ["rough r²SCAN relaxations of a search, in our DFT code, 15 runs (167 atoms): 127 to 445 s each on 8 vCPUs (AMD EPYC).", "rough r²SCAN bands, with their saddles and descents, in our DFT code, 58 runs (167 atoms): 128 to 2,261 s each on 8 vCPUs (AMD EPYC, Intel Xeon).", "r²SCAN saddle search and single point, in our DFT code, 5 runs (167 atoms): 318 to 431 s each on 8 vCPUs (AMD EPYC).", "single points in HSE06, DD-PBE0, HISS, with the search for lower states, in our DFT code, 8 runs (167 atoms): 40 to 92 s each on one H200.", "HSE06 saddle search and single point, in our DFT code, 4 runs (167 atoms): 27 to 38 s each on one H200.", "r²SCAN relaxation and single point, in our DFT code, 4 runs (167 atoms): 258 to 333 s each on 8 vCPUs (AMD EPYC).", "HSE06 relaxation and single point, in our DFT code, 4 runs (167 atoms): 20 to 32 s each on one H200.", "the whole cell's rough r²SCAN force constants, by finite differences, in our DFT code, 6 runs (167 atoms): 161 to 183 s each on one H200.", "the whole cell's rough r²SCAN force constants, by finite differences, in our DFT code (167 atoms): 250 s on one H100.", "single points in r²SCAN, HSE06, DD-PBE0, HISS, with the search for lower states, in our DFT code, 2 runs (167 atoms): 47 to 61 s each on one H100."]}